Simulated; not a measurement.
{"subject": "Diffusion of Ar along the coincidence interface of Rh(111) with Ti-terminated TiN(111)", "series": ["Solutes and the host's own atoms diffusing along the coincidence interface of Rh(111) with Ti-terminated TiN(111), in which the moving element changes", "Diffusion of Ar along interfaces of Rh (fcc), in which the liner or cap changes"], "method": "Plane-wave PAW r²SCAN, at a cutoff of 510 eV, with no spin–orbit coupling, zero-point energy, tunnelling or entropy. The periodic cell has 187 sites and one defect, 10.7 Å from its images. Its size is fixed, as are the atoms at its second interface, 13.2 Å away through the Rh and 9.4 Å on the other side. The perfect crystal's cell has 108 sites, and meshes that are about as dense. A learned potential proposed the defect's forms and the hops between them, some of several atoms at once, from 4.5 Å into the Rh, where heights are negative, to 1.0 Å beyond the interface. The guest wasn't tried on the sites of the TiN or inside that, where it may lie lower. An optimiser of ours then relaxed on r²SCAN's forces the forms that might be lowest, and the forms and saddles of the lowest routes, aiming at 0.03 eV/Å, on 4 k-points and with a Gaussian smearing of 0.25 eV. Those runs had no spin. Hops in which atoms pass from site to site in a ring round the cell were left out. Each relaxed hop was traced from end to end, in steps that move no atom by more than about 1 Å, so a short one may have no points but its ends and its top. No frequencies were calculated. Each energy is a single point on 25 k-points, with a search for lower electronic states, extrapolated from a smearing of 0.15 eV. There the program solves a few k-points and interpolates to the rest, and the search's trials take a coarser mesh. The other methods are such single points on r²SCAN's deciding structures, on 25 k-points, scaled to their own volume of Rh: PBEsol (480 eV, lengths × 0.9943) and RPBE (480 eV, lengths × 1.0142). Lengths, charges and moments are r²SCAN's. A route is a chain of hops that carries Ar on without end, at least partly along the named direction, and its migration barrier is its highest point over that defect's lowest form. A guest and its vacancy or extra atom travel together, within about half the cell's width, so routes on which they part are left out. Each activation energy counts from the lowest state in its own cell, so where the interface binds the mover it can have a higher one than the crystal and still carry more. An activation energy adds the cost of forming that defect from the lowest state of Ar in the same cell, with the host's atoms taken from or given to the perfect crystal.", "known_errors": "In random cases without a gap, a second search, twice as hard and on another potential, changed the easiest direction's value by 0.03 eV on average (2% of the mean value), and by over 0.1 eV in 4 of 32, and the other direction's by 0.02 eV on average (1% of the mean value), and by over 0.1 eV in 3 of 32. In tests, mostly of metals' grain boundaries, a new search in a cell of about twice the area changed the easiest direction's value by 0.15 eV on average (8% of the mean value), and by over 0.1 eV in 7 of 12, and the other direction's by 0.13 eV on average (6% of the mean value), and by over 0.1 eV in 3 of 11. One ordered boundary or interface at 0 K isn't a real one, which is more disordered and has many routes.", "lab_check": "This sort missed its lab check, of activation energies along wires' interfaces. Differences between liners or caps were off by 0.39 eV, or 128% of their measured size. Real liners and caps are often amorphous, and ours are crystals.", "clean_interface": {"method": "r²SCAN", "surface_cells_of_wire_and_partner": [16, 13], "angle_between_their_shortest_lattice_vectors_deg": 13.9, "wire_strain_percent": 0, "partner_principal_strains_percent": [-0.4, -0.4], "wire_thickness_A": 13.2, "partner_thickness_A": 9.4, "wire_atoms_in_a_full_layer": 16, "wire_atoms_added_at_the_interface": 0, "wires_outer_layers": [{"atoms": 16, "spacing_from_the_partners_first_layer_A": 2.15}], "pairs_across_the_interface": {"Rh-N": {"shortest_A": 3.32}, "Rh-Ti": {"shortest_A": 2.34, "within_3.62_A": {"pairs_per_nm2": 54.0, "mean_A": 2.91}}}, "work_of_separation_J_m2": 5.56, "work_of_parting_one_layer_within_the_wire_J_m2": 3.4, "found_by": "learned potentials' searches over translations and the number of the wire's atoms, with the lowest forms relaxed in r²SCAN. The orientation and termination were chosen, and the interface was kept sharp."}, "in_the_perfect_crystal": [{"defect": "Ar on a site", "searched": {"PET-MAD": {"starts": 5, "forms": 1}, "r²SCAN": {"forms": 1}}, "forms": [{"form": "A", "Ar": {"neighbours_A": {"Rh": [2.77, 2.77, 2.77, 2.77, 2.77, 2.77, 2.77, 2.77, 2.77, 2.77, 2.77, 2.77]}, "next_atom_beyond_those_A": 3.78, "Voronoi_volume_A3": 15.0, "from_the_nearest_Rh_site_A": 0.0, "Bader_charge_e": -0.1}, "over_the_lowest_form_eV": {"r²SCAN": 0.0}}], "lowest_form_over_the_lowest_state_of_Ar_here_eV": {"r²SCAN": 0.0, "PBEsol": 0.0, "RPBE": 0.0}}, {"defect": "Ar in place of Rh, with one Rh vacancy", "searched": {"PET-MAD": {"starts": 20, "forms": 4, "paths": 8}, "r²SCAN": {"forms": 2, "paths": 1}}, "forms": [{"form": "A", "Ar": {"neighbours_A": {"Rh": [2.46, 2.46, 2.46, 2.47]}, "next_atom_beyond_those_A": 3.05, "Voronoi_volume_A3": 17.9, "from_the_nearest_Rh_site_A": 1.34, "Bader_charge_e": -0.07}, "emptiest_Rh_site_before_it_was_emptied": {"neighbours_A": {"Rh": [2.69, 2.69, 2.69, 2.69, 2.69, 2.69, 2.69, 2.69, 2.69, 2.69, 2.69, 2.69]}, "next_atom_beyond_those_A": 3.8, "Voronoi_volume_A3": 13.7}, "nearest_atom_to_that_site_now_A": 1.35, "Ar_to_that_A": 1.35, "over_the_lowest_form_eV": {"r²SCAN": 0.0}}, {"form": "B", "Ar": {"neighbours_A": {"Rh": [2.75, 2.75, 2.75, 2.75, 2.75, 2.77, 2.77, 2.79, 2.79, 2.8, 2.82, 2.82]}, "next_atom_beyond_those_A": 3.73, "Voronoi_volume_A3": 15.1, "from_the_nearest_Rh_site_A": 0.07, "Bader_charge_e": -0.1}, "emptiest_Rh_site_before_it_was_emptied": {"neighbours_A": {"Rh": [2.69, 2.69, 2.69, 2.69, 2.69, 2.69, 2.69, 2.69, 2.69, 2.69, 2.69, 2.69]}, "next_atom_beyond_those_A": 3.8, "Voronoi_volume_A3": 13.7}, "nearest_atom_to_that_site_now_A": 2.56, "Ar_to_that_A": 4.59, "over_the_lowest_form_eV": {"r²SCAN": 1.34}}], "lowest_form_over_the_lowest_state_of_Ar_here_eV": {"r²SCAN": 0.36, "PBEsol": 0.62, "RPBE": 0.38}, "main_hops": [{"hop": 1, "between_forms": ["A", "B"], "atoms_that_move_A": [["Rh", 2.53], ["Ar", 1.28]], "Ar_at_the_top": {"neighbours_A": {"Rh": [2.53, 2.54, 2.6, 2.66, 2.81, 2.86, 2.97, 2.98, 2.99, 3.04, 3.07]}, "next_atom_beyond_those_A": 3.2, "Voronoi_volume_A3": 16.0, "Bader_charge_e": -0.09}, "top_over_its_two_ends_eV": {"r²SCAN": [2.35, 1.02]}, "top_over_the_lowest_form_eV": {"r²SCAN": 2.35}}], "lowest_route_in_any_direction": {"hops_in_a_repeat": 4, "repeat_A": 2.69, "highest_hop": 1, "migration_barrier_eV": {"r²SCAN": 2.35, "PBEsol": 2.48, "RPBE": 2.16}}}, {"defect": "Ar as an interstitial, or on a site beside an interstitial Rh atom", "not_calculated": "The learned potential put this defect's forms, and any routes that it found, over 1 eV above another's."}], "at_the_interface": [{"defect": "Ar on a site", "searched": {"PET-MAD": {"starts": 28, "forms": 12}, "r²SCAN": {"forms": 4}}, "forms": [{"form": "A", "Ar": {"height_A": -3.17, "neighbours_A": {"Rh": [2.72, 2.74, 2.76, 2.76, 2.77, 2.79, 2.81, 2.81, 2.82, 2.86, 2.9, 2.9]}, "next_atom_beyond_those_A": 3.69, "Voronoi_volume_A3": 15.6, "from_the_nearest_Rh_site_A": 0.16, "Bader_charge_e": -0.1}, "over_the_lowest_form_eV": {"r²SCAN": 0.0}}, {"form": "B", "Ar": {"height_A": -3.17, "neighbours_A": {"Rh": [2.73, 2.77, 2.77, 2.77, 2.79, 2.8, 2.8, 2.81, 2.84, 2.88, 2.89, 2.9]}, "next_atom_beyond_those_A": 3.64, "Voronoi_volume_A3": 15.7, "from_the_nearest_Rh_site_A": 0.15, "Bader_charge_e": -0.1}, "over_the_lowest_form_eV": {"r²SCAN": 0.02}}], "lowest_form_over_the_lowest_state_of_Ar_here_eV": {"r²SCAN": 0.0, "PBEsol": 0.0, "RPBE": 0.0}}, {"defect": "Ar in place of Rh, with one Rh vacancy", "searched": {"PET-MAD": {"starts": 292, "forms": 212, "paths": 589}, "r²SCAN": {"forms": 16, "paths": 14, "further_tops_looked_at": 12}}, "forms": [{"form": "A", "Ar": {"height_A": -3.25, "neighbours_A": {"Rh": [2.51, 2.51, 2.52, 2.55]}, "next_atom_beyond_those_A": 3.06, "Voronoi_volume_A3": 18.7, "from_the_nearest_Rh_site_A": 1.22, "Bader_charge_e": -0.07}, "emptiest_Rh_site_before_it_was_emptied": {"height_A": -3.35, "neighbours_A": {"Rh": [2.65, 2.65, 2.66, 2.68, 2.68, 2.68, 2.69, 2.7, 2.71, 2.71, 2.76, 2.79]}, "next_atom_beyond_those_A": 3.76, "Voronoi_volume_A3": 13.9}, "nearest_atom_to_that_site_now_A": 1.47, "Ar_to_that_A": 1.47, "over_the_lowest_form_eV": {"r²SCAN": 0.0}}, {"form": "B", "Ar": {"height_A": -3.24, "neighbours_A": {"Rh": [2.5, 2.51, 2.54, 2.6]}, "next_atom_beyond_those_A": 2.98, "Voronoi_volume_A3": 18.6, "from_the_nearest_Rh_site_A": 1.24, "Bader_charge_e": -0.07}, "emptiest_Rh_site_before_it_was_emptied": {"height_A": -3.34, "neighbours_A": {"Rh": [2.66, 2.67, 2.67, 2.68, 2.69, 2.69, 2.69, 2.7, 2.71, 2.72, 2.73, 2.74]}, "next_atom_beyond_those_A": 3.73, "Voronoi_volume_A3": 13.9}, "nearest_atom_to_that_site_now_A": 1.45, "Ar_to_that_A": 1.45, "over_the_lowest_form_eV": {"r²SCAN": 0.08}}, {"form": "C", "Ar": {"height_A": -3.22, "neighbours_A": {"Rh": [2.51, 2.51, 2.54, 2.55]}, "next_atom_beyond_those_A": 3.07, "Voronoi_volume_A3": 18.9, "from_the_nearest_Rh_site_A": 1.33, "Bader_charge_e": -0.07}, "emptiest_Rh_site_before_it_was_emptied": {"height_A": -3.31, "neighbours_A": {"Rh": [2.66, 2.67, 2.69, 2.69, 2.69, 2.69, 2.7, 2.72, 2.73, 2.73, 2.76, 2.77]}, "next_atom_beyond_those_A": 3.78, "Voronoi_volume_A3": 14.0}, "nearest_atom_to_that_site_now_A": 1.36, "Ar_to_that_A": 1.36, "over_the_lowest_form_eV": {"r²SCAN": 0.16}}, {"form": "D", "Ar": {"height_A": -3.16, "neighbours_A": {"Rh": [2.76, 2.76, 2.76, 2.77, 2.79, 2.81, 2.82, 2.85, 2.86, 2.88, 2.89, 2.94]}, "next_atom_beyond_those_A": 3.67, "Voronoi_volume_A3": 15.9, "from_the_nearest_Rh_site_A": 0.18, "Bader_charge_e": -0.1}, "emptiest_Rh_site_before_it_was_emptied": {"height_A": -3.31, "neighbours_A": {"Rh": [2.66, 2.67, 2.67, 2.68, 2.69, 2.69, 2.69, 2.7, 2.72, 2.73, 2.77, 2.79]}, "next_atom_beyond_those_A": 3.75, "Voronoi_volume_A3": 14.0}, "nearest_atom_to_that_site_now_A": 2.54, "Ar_to_that_A": 4.62, "over_the_lowest_form_eV": {"r²SCAN": 1.36}}], "lowest_form_over_the_lowest_state_of_Ar_here_eV": {"r²SCAN": 0.23, "PBEsol": 0.5, "RPBE": 0.24}, "main_hops": [{"hop": 1, "between_forms": ["one that isn't listed", "one that isn't listed"], "atoms_that_move_A": [["Rh", 2.55], ["Ar", 1.28]], "Ar_at_the_top": {"height_A": -3.17, "neighbours_A": {"Rh": [2.56, 2.6, 2.66, 2.72, 2.87, 2.9, 2.98, 3.02, 3.04, 3.1, 3.14, 3.18]}, "next_atom_beyond_those_A": 3.5, "Voronoi_volume_A3": 16.8, "Bader_charge_e": -0.09}, "top_over_the_lowest_form_eV": {"r²SCAN": 2.2}}, {"hop": 2, "between_forms": ["one that isn't listed", "one that isn't listed"], "atoms_that_move_A": [["Rh", 2.6], ["Ar", 1.34]], "Ar_at_the_top": {"height_A": -3.23, "neighbours_A": {"Rh": [2.58, 2.64, 2.66, 2.67, 2.77, 2.95, 2.95, 2.97, 3.06, 3.07, 3.09, 3.16]}, "next_atom_beyond_those_A": 3.51, "Voronoi_volume_A3": 16.6, "Bader_charge_e": -0.09}, "top_over_the_lowest_form_eV": {"r²SCAN": 2.21}}, {"hop": 3, "between_forms": ["one that isn't listed", "one that isn't listed"], "atoms_that_move_A": [["Rh", 2.54], ["Ar", 1.22]], "Ar_at_the_top": {"height_A": -3.21, "neighbours_A": {"Rh": [2.6, 2.64, 2.64, 2.66, 2.84, 2.92, 2.99, 2.99, 3.06, 3.1, 3.11, 3.21]}, "next_atom_beyond_those_A": 3.48, "Voronoi_volume_A3": 16.8, "Bader_charge_e": -0.09}, "top_over_the_lowest_form_eV": {"r²SCAN": 2.23}}, {"hop": 4, "between_forms": ["C", "D"], "atoms_that_move_A": [["Rh", 2.63], ["Ar", 1.35]], "Ar_at_the_top": {"height_A": -3.17, "neighbours_A": {"Rh": [2.58, 2.6, 2.72, 2.72, 2.92, 2.95, 2.96, 2.96, 3.04, 3.08, 3.09, 3.18]}, "next_atom_beyond_those_A": 3.51, "Voronoi_volume_A3": 17.0, "Bader_charge_e": -0.09}, "top_over_its_two_ends_eV": {"r²SCAN": [2.11, 0.91]}, "top_over_the_lowest_form_eV": {"r²SCAN": 2.26}}], "lowest_route_along_[-101]": {"hops_in_a_repeat": 24, "repeat_A": {"[-101]": 10.75, "[1-21]": 0.0}, "highest_hop": 4, "migration_barrier_eV": {"r²SCAN": 2.26, "PBEsol": 2.39, "RPBE": 2.07}}, "lowest_route_along_[1-21]": {"hops_in_a_repeat": 24, "repeat_A": {"[-101]": 5.38, "[1-21]": 9.31}, "highest_hop": 4, "migration_barrier_eV": {"r²SCAN": 2.26, "PBEsol": 2.39, "RPBE": 2.07}}}, {"defect": "Ar as an interstitial, or on a site beside an interstitial Rh atom", "not_calculated": "The learned potential put this defect's forms, and any routes that it found, over 1 eV above another's."}], "result": {"in the perfect crystal": {"carried_in_r²SCAN_by": "Ar in place of Rh, with one Rh vacancy", "activation_energy_eV": {"r²SCAN": 2.72, "PBEsol": 3.1, "RPBE": 2.54}}, "along [-101]": {"carried_in_r²SCAN_by": "Ar in place of Rh, with one Rh vacancy", "activation_energy_eV": {"r²SCAN": 2.49, "PBEsol": 2.89, "RPBE": 2.31}}, "along [1-21]": {"carried_in_r²SCAN_by": "Ar in place of Rh, with one Rh vacancy", "activation_energy_eV": {"r²SCAN": 2.49, "PBEsol": 2.89, "RPBE": 2.31}}, "segregation_energy_eV_negative_if_bound": {"r²SCAN": -0.89, "PBEsol": -0.75, "RPBE": -0.82}, "easiest_top_over_the_lowest_state_in_the_perfect_crystal_eV": {"r²SCAN": 1.61, "PBEsol": 2.13, "RPBE": 1.49}, "easiest_direction_less_the_perfect_crystal_eV": {"r²SCAN": -0.22, "PBEsol": -0.22, "RPBE": -0.23}, "agreement": "The methods agree on the sign. In r²SCAN, PBEsol and RPBE the activation energy is lower along the interface. They span 0.01 eV, or 4% of the largest.", "with_the_segregation_energy_counted": {"about": "That difference plus the segregation energy is the change in the activation energy of the flux of Ar, while it's dilute and in equilibrium with the perfect crystal. A strongly bound one soon fills its sites, and then gains less.", "easiest_direction_less_the_perfect_crystal_eV": {"r²SCAN": -1.11, "PBEsol": -0.97, "RPBE": -1.05}, "agreement": "The methods agree on the sign. In r²SCAN, PBEsol and RPBE that flux has a lower activation energy along the interface. They span 0.14 eV, or 13% of the largest."}, "log10_rates": {"about": "The common logarithm of (kT/h) exp(−E/kT), per second, with that activation energy as E. The prefactor is assumed, and entropies and correlation are left out, so it may be off by a few powers of ten.", "at_100_C": {"easiest direction": {"r²SCAN": -20.7, "PBEsol": -26.1, "RPBE": -18.3, "spread": 7.8}, "perfect crystal": {"r²SCAN": -23.8, "PBEsol": -29.0, "RPBE": -21.4, "spread": 7.6}}, "at_400_C": {"easiest direction": {"r²SCAN": -5.5, "PBEsol": -8.5, "RPBE": -4.1, "spread": 4.4}, "perfect crystal": {"r²SCAN": -7.2, "PBEsol": -10.1, "RPBE": -5.9, "spread": 4.2}}}}, "structures": {"of": "Ar in place of Rh, with one Rh vacancy, at the interface, relaxed in r²SCAN", "cell_A": [[10.7495, 0.0, 0.0], [-5.3747, 9.3093, 0.0], [5.3747, -3.1031, 22.6404]], "interface_at_z_A": 11.32, "symbols": "N N N N N N N N N N N N N Ti Ti Ti Ti Ti Ti Ti Ti Ti Ti Ti Ti Ti Rh Rh Rh Rh Rh Rh Rh Rh Rh Rh Rh Rh Rh Rh Rh Rh Ti Ti Ti Ti Ti Ti Ti Ti Ti Ti Ti Ti Ti N N N N N N N N N N N N N Ti Ti Ti Ti Ti Ti Ti Ti Ti Ti Ti Ti Ti N N N N N N N N N N N N N Ti Ti Ti Ti Ti Ti Ti Ti Ti Ti Ti Ti Ti Rh Rh Rh Rh Rh Rh Rh Rh Rh Rh Rh Rh Rh Rh Rh Rh Rh Rh Rh Rh Rh Rh Rh Rh Rh Rh Rh Rh Rh Rh Rh Rh Rh Rh Rh Rh Rh Rh Rh Rh Rh Rh Rh Rh Rh Rh Rh Rh Rh Rh Rh Rh Rh Rh Rh Rh Rh Rh Rh Rh Rh Rh Rh Rh Rh Rh Rh Rh Rh Rh Rh Rh Rh Rh Rh Rh Rh Rh Ar", "lowest_form_A": [[9.93, 3.37, 18.46], [12.0, 1.18, 18.49], [2.04, 4.05, 18.47], [14.06, -0.97, 18.46], [4.16, 1.89, 18.52], [4.92, 4.77, 18.52], [-0.01, 6.21, 18.44], [6.21, -0.24, 18.47], [7.03, 2.67, 18.52], [7.85, 5.52, 18.47], [8.24, -2.38, 18.46], [9.1, 0.5, 18.49], [11.13, -1.67, 18.49], [8.7, 2.19, 19.66], [10.74, 0.0, 19.64], [11.54, 2.84, 19.67], [12.8, -2.11, 19.67], [2.91, 0.68, 19.66], [3.64, 3.53, 19.66], [9.51, 5.06, 19.66], [4.99, -1.45, 19.66], [5.87, 1.4, 19.66], [6.59, 4.39, 19.66], [1.61, 5.72, 19.66], [7.88, -0.72, 19.67], [4.5, 6.45, 19.66], [-0.01, 6.21, 21.76], [3.95, -0.75, 21.79], [2.63, 1.65, 21.8], [1.39, 3.95, 21.79], [2.73, 6.26, 21.79], [6.63, -0.76, 21.79], [5.28, 1.58, 21.92], [4.09, 3.95, 21.92], [5.47, 6.21, 21.8], [9.43, -0.79, 21.76], [8.0, 1.46, 21.8], [6.73, 3.8, 21.92], [8.09, 6.13, 21.79], [12.08, -0.73, 21.76], [10.71, 1.54, 21.76], [9.42, 3.81, 21.79], [7.4, 7.14, 12.39], [9.52, 4.95, 12.4], [4.87, -1.36, 12.39], [0.86, 2.88, 12.44], [1.71, 5.81, 12.33], [7.84, -0.67, 12.4], [2.85, 0.76, 12.41], [3.76, 3.62, 12.46], [4.57, 6.47, 12.38], [10.75, 0.02, 12.41], [5.75, 1.46, 12.41], [6.6, 4.26, 12.41], [8.7, 2.12, 12.4], [-1.67, 6.67, 13.53], [0.44, 4.57, 13.54], [1.2, 7.44, 13.53], [2.5, 2.4, 13.64], [3.3, 5.28, 13.59], [9.49, -1.17, 13.57], [4.53, 0.27, 13.6], [5.38, 3.11, 13.64], [6.18, 5.96, 13.59], [12.39, -0.49, 13.58], [7.43, 0.98, 13.59], [8.27, 3.81, 13.58], [10.35, 1.68, 13.59], [7.85, 5.49, 14.77], [9.93, 3.35, 14.79], [-0.01, 6.22, 14.74], [11.99, 1.19, 14.81], [2.06, 4.08, 14.79], [2.88, 6.94, 14.77], [3.29, -0.96, 14.77], [4.14, 1.92, 14.81], [4.95, 4.79, 14.8], [11.14, -1.67, 14.79], [6.19, -0.22, 14.78], [7.03, 2.64, 14.79], [9.09, 0.5, 14.8], [9.51, 5.02, 16.01], [11.58, 2.87, 16.03], [1.64, 5.75, 16.02], [2.89, 0.71, 16.04], [3.72, 3.59, 16.05], [4.53, 6.46, 16.04], [4.95, -1.43, 16.01], [5.79, 1.44, 16.05], [6.61, 4.31, 16.05], [12.8, -2.15, 16.02], [7.84, -0.7, 16.03], [8.68, 2.16, 16.04], [10.74, 0.0, 16.04], [8.26, 3.84, 17.29], [10.34, 1.68, 17.27], [0.41, 4.55, 17.27], [12.4, -0.49, 17.27], [2.48, 2.38, 17.29], [3.29, 5.26, 17.29], [9.09, 6.68, 17.27], [4.55, 0.24, 17.29], [5.37, 3.11, 17.32], [6.18, 5.98, 17.28], [6.6, -1.9, 17.27], [7.45, 0.97, 17.29], [9.49, -1.18, 17.27], [-4.04, 8.56, 1.42], [-0.04, 1.53, 1.41], [-1.39, 3.87, 1.44], [-2.68, 6.25, 1.45], [-1.33, 8.57, 1.44], [2.66, 1.55, 1.4], [1.29, 3.85, 1.43], [-0.0, 6.2, 1.48], [1.38, 8.51, 1.44], [5.39, 1.54, 1.4], [4.01, 3.86, 1.39], [2.7, 6.17, 1.44], [4.04, 8.51, 1.42], [8.06, 1.52, 1.4], [6.7, 3.89, 1.41], [5.38, 6.22, 1.41], [-2.69, 7.77, 3.62], [1.33, 0.76, 3.59], [-0.04, 3.09, 3.59], [-1.36, 5.43, 3.62], [0.0, 7.76, 3.63], [4.03, 0.78, 3.61], [2.69, 3.1, 3.58], [1.34, 5.4, 3.62], [2.69, 7.73, 3.62], [6.71, 0.76, 3.61], [5.38, 3.1, 3.58], [4.05, 5.42, 3.59], [5.38, 7.75, 3.61], [9.39, 0.75, 3.61], [8.04, 3.08, 3.61], [6.72, 5.43, 3.61], [-1.35, 6.98, 5.79], [2.68, 0.01, 5.82], [1.32, 2.31, 5.67], [0.0, 4.62, 5.81], [1.34, 6.94, 5.8], [5.36, -0.01, 5.81], [4.04, 2.32, 5.76], [2.69, 4.63, 5.76], [4.02, 6.95, 5.8], [8.06, -0.02, 5.8], [6.71, 2.32, 5.8], [5.38, 4.65, 5.77], [6.71, 6.99, 5.8], [10.75, -0.02, 5.82], [9.39, 2.32, 5.81], [8.06, 4.65, 5.8], [-0.02, 6.15, 7.92], [4.04, -0.76, 7.98], [2.66, 6.1, 7.96], [6.71, -0.82, 7.98], [5.35, 1.53, 7.99], [4.15, 3.9, 7.95], [5.37, 6.18, 8.0], [9.36, -0.86, 8.02], [7.99, 1.52, 8.02], [6.71, 3.87, 7.99], [8.04, 6.23, 7.97], [12.08, -0.78, 8.01], [10.54, 1.44, 8.05], [9.37, 3.85, 7.99], [1.26, 5.19, 10.08], [0.06, 7.62, 10.16], [4.1, 0.69, 10.29], [2.64, 2.95, 10.51], [3.93, 5.29, 10.27], [2.69, 7.59, 10.25], [6.73, 0.67, 10.27], [5.34, 3.04, 10.29], [6.68, 5.45, 10.27], [5.36, 7.71, 10.29], [9.33, 0.65, 10.34], [7.98, 3.1, 10.27], [-1.38, 5.42, 10.11], [-2.66, 7.8, 10.22], [1.25, 0.72, 10.37], [-0.19, 3.01, 10.35], [2.03, 2.57, 8.07]], "top_of_the_easiest_route_A": [[9.93, 3.37, 18.46], [12.0, 1.18, 18.49], [2.04, 4.05, 18.47], [14.06, -0.97, 18.46], [4.16, 1.89, 18.52], [4.92, 4.77, 18.52], [-0.01, 6.21, 18.44], [6.21, -0.24, 18.47], [7.03, 2.67, 18.52], [7.85, 5.52, 18.47], [8.24, -2.38, 18.46], [9.1, 0.5, 18.49], [11.13, -1.67, 18.49], [8.7, 2.19, 19.66], [10.74, 0.0, 19.64], [11.54, 2.84, 19.67], [12.8, -2.11, 19.67], [2.91, 0.68, 19.66], [3.64, 3.53, 19.66], [9.51, 5.06, 19.66], [4.99, -1.45, 19.66], [5.87, 1.4, 19.66], [6.59, 4.39, 19.66], [1.61, 5.72, 19.66], [7.88, -0.72, 19.67], [4.5, 6.45, 19.66], [-0.01, 6.21, 21.76], [3.95, -0.75, 21.79], [2.63, 1.65, 21.8], [1.39, 3.95, 21.79], [2.73, 6.26, 21.79], [6.63, -0.76, 21.79], [5.28, 1.58, 21.92], [4.09, 3.95, 21.92], [5.47, 6.21, 21.8], [9.43, -0.79, 21.76], [8.0, 1.46, 21.8], [6.73, 3.8, 21.92], [8.09, 6.13, 21.79], [12.08, -0.73, 21.76], [10.71, 1.54, 21.76], [9.42, 3.81, 21.79], [7.42, 7.11, 12.44], [9.49, 4.91, 12.4], [4.88, -1.48, 12.41], [0.85, 2.8, 12.43], [1.69, 5.71, 12.4], [7.8, -0.69, 12.34], [2.87, 0.68, 12.45], [3.76, 3.57, 12.39], [4.57, 6.47, 12.42], [10.75, -0.02, 12.49], [5.75, 1.42, 12.35], [6.62, 4.26, 12.4], [8.66, 2.11, 12.4], [-1.68, 6.62, 13.58], [0.43, 4.51, 13.56], [1.22, 7.38, 13.52], [2.51, 2.37, 13.59], [3.32, 5.24, 13.58], [9.46, -1.19, 13.58], [4.54, 0.21, 13.58], [5.38, 3.08, 13.6], [6.18, 5.94, 13.61], [12.39, -0.51, 13.61], [7.42, 0.95, 13.57], [8.25, 3.79, 13.61], [10.33, 1.67, 13.62], [7.83, 5.46, 14.8], [9.92, 3.33, 14.79], [-0.01, 6.18, 14.76], [11.99, 1.18, 14.82], [2.08, 4.04, 14.78], [2.87, 6.92, 14.77], [3.3, -0.98, 14.8], [4.14, 1.89, 14.79], [4.94, 4.76, 14.78], [11.14, -1.69, 14.82], [6.19, -0.26, 14.75], [7.01, 2.61, 14.78], [9.07, 0.48, 14.79], [9.5, 5.01, 16.03], [11.58, 2.86, 16.04], [1.65, 5.72, 16.02], [2.9, 0.7, 16.04], [3.72, 3.56, 16.05], [4.52, 6.43, 16.04], [4.96, -1.44, 16.02], [5.79, 1.42, 16.04], [6.6, 4.28, 16.05], [12.8, -2.16, 16.04], [7.84, -0.72, 16.02], [8.67, 2.15, 16.04], [10.74, -0.0, 16.04], [8.26, 3.83, 17.29], [10.34, 1.68, 17.27], [0.42, 4.54, 17.28], [12.4, -0.49, 17.28], [2.48, 2.37, 17.29], [3.29, 5.25, 17.28], [9.09, 6.67, 17.28], [4.55, 0.23, 17.29], [5.37, 3.1, 17.31], [6.18, 5.97, 17.29], [6.6, -1.9, 17.27], [7.44, 0.96, 17.28], [9.49, -1.19, 17.27], [-4.03, 8.6, 1.41], [-0.03, 1.58, 1.41], [-1.39, 3.91, 1.44], [-2.69, 6.29, 1.43], [-1.33, 8.61, 1.43], [2.66, 1.6, 1.4], [1.29, 3.89, 1.44], [-0.0, 6.24, 1.48], [1.38, 8.54, 1.42], [5.38, 1.58, 1.39], [4.02, 3.9, 1.41], [2.71, 6.2, 1.44], [4.05, 8.55, 1.41], [8.06, 1.56, 1.41], [6.71, 3.93, 1.4], [5.39, 6.26, 1.4], [-2.68, 7.84, 3.61], [1.34, 0.85, 3.6], [-0.02, 3.15, 3.64], [-1.35, 5.49, 3.63], [0.0, 7.82, 3.61], [4.03, 0.85, 3.58], [2.68, 3.16, 3.61], [1.34, 5.47, 3.62], [2.7, 7.78, 3.59], [6.7, 0.83, 3.57], [5.37, 3.15, 3.59], [4.05, 5.47, 3.6], [5.39, 7.82, 3.59], [9.38, 0.83, 3.59], [8.05, 3.14, 3.62], [6.73, 5.46, 3.59], [-1.37, 7.09, 5.8], [2.68, 0.09, 5.78], [1.34, 2.39, 5.83], [-0.0, 4.73, 5.79], [1.36, 7.04, 5.76], [5.35, 0.1, 5.77], [4.03, 2.4, 5.79], [2.71, 4.73, 5.78], [4.07, 7.06, 5.78], [8.01, 0.04, 5.69], [6.73, 2.38, 5.81], [5.39, 4.7, 5.77], [6.72, 7.02, 5.72], [10.68, 0.1, 5.74], [9.37, 2.37, 5.88], [8.06, 4.71, 5.8], [0.01, 6.37, 7.95], [4.05, -0.63, 8.0], [2.75, 1.73, 8.02], [1.38, 4.08, 7.97], [2.77, 6.35, 7.93], [6.66, -0.69, 7.88], [5.43, 1.66, 7.96], [4.09, 3.96, 7.98], [5.4, 6.13, 7.96], [8.88, 0.35, 8.01], [6.8, 3.91, 8.0], [8.09, 6.28, 7.97], [10.82, 1.87, 8.1], [9.41, 4.04, 8.0], [1.4, 5.68, 10.1], [0.18, 8.02, 10.2], [4.13, 1.0, 10.26], [2.68, 3.32, 10.26], [4.07, 5.58, 10.23], [2.9, 7.97, 10.06], [6.95, 1.01, 10.12], [5.47, 3.27, 10.27], [6.78, 5.67, 10.28], [5.51, 7.92, 10.52], [9.57, 0.99, 10.41], [8.13, 3.38, 10.31], [-1.26, 5.77, 10.22], [-2.52, 8.05, 10.4], [1.42, 1.05, 10.46], [0.01, 3.4, 10.28], [11.63, -0.73, 8.15]]}, "run_times": ["search for forms and paths on the learned potential PET-MAD, 14 runs (107 to 187 atoms): 1 to 1,211 s each on 8 vCPUs (AMD EPYC, Intel Xeon).", "search for forms and paths on the learned potential PET-MAD, 2 runs (186 to 188 atoms): 5,542 to 14,268 s each on 16 vCPUs (AMD EPYC).", "force constants on the learned potential PET-MAD, from which DFT's optimiser starts, 13 runs (186 to 187 atoms): 52 to 371 s each on 8 vCPUs (AMD EPYC, Intel Xeon).", "r²SCAN relaxations of forms, paths and saddles in the DFT code, 14 runs (186 to 187 atoms): 29 to 162 s each on one H100.", "r²SCAN single point, with a search for lower electronic states, in the DFT code, 15 runs (107 to 187 atoms): 37 to 104 s each on one H100.", "PBEsol stresses of the perfect crystal, for its lattice, in the DFT code (1 atoms): 6 s on 16 vCPUs (AMD EPYC).", "PBEsol single point, with a search for lower electronic states, in the DFT code, 8 runs (107 to 187 atoms): 22 to 53 s each on one H100.", "RPBE stresses of the perfect crystal, for its lattice, in the DFT code (1 atoms): 5 s on 16 vCPUs (AMD EPYC).", "RPBE single point, with a search for lower electronic states, in the DFT code, 9 runs (107 to 187 atoms): 23 to 75 s each on one H100.", "r²SCAN single point, with a search for lower electronic states, in the DFT code (187 atoms): 116 s on one H200.", "PBEsol single point, with a search for lower electronic states, in the DFT code, 2 runs (108 to 187 atoms): 21 to 75 s each on one H200.", "r²SCAN relaxations of forms, paths and saddles in the DFT code, 4 runs (107 to 108 atoms): 335 to 738 s each on 8 vCPUs (AMD EPYC 9755).", "RPBE single point, with a search for lower electronic states, in the DFT code (108 atoms): 22 s on one H200."]}